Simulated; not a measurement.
{"formula": "Zr2AgIn5", "space_group": "Pbam", "property": "Bader charges", "method": {"name": "r²SCAN, with Bader's analysis of the density", "program": "our DFT code", "known_error": "In our tests on over 100 crystals, our DFT code's and VASP's mean charges of an element differed by 0.01 e in the median, and by about 0.3 e at most, in perchlorates, where our DFT code's match a calculation with all the electrons."}, "notes": ["Sites are numbered by element in the order of the structure's list, and are given only where an element's atoms differ by 0.05 e or more.", "A Bader charge is not an oxidation state: in a salt it's usually smaller, and in an alloy it also counts how the atoms share the space.", "Our own script averages the atoms' charges, and gives any maximum of the density on a bond between two like atoms of a non-metal or metalloid to those atoms.", "Electrons between the atoms, as in an electride, count as an atom's unless the density has a maximum there."], "values": {"mean_charges_e": {"Zr": 1.18, "Ag": -0.57, "In": -0.36}, "charges_of_unlike_sites_e": {"In1": -0.35, "In2": -0.31, "In3": -0.41}, "mean_basin_volumes_Å3": {"Zr": 17.1, "Ag": 21.1, "In": 23.1}}, "structure": {"cell": {"a": 6.22, "b": 12.382, "c": 4.435}, "sites": [["Zr", "4g", 0.2259, 0.3677, 0], ["Ag", "2b", 0, 0, 0.5], ["In", "2d", 0, 0.5, 0.5], ["In", "4g", 0.2241, 0.1148, 0], ["In", "4h", 0.0168, 0.7576, 0.5]], "relaxed_in": "r²SCAN", "starting_structure": "a guess, made by putting other elements into another crystal's structure, and relaxing or resizing it with learned potentials"}, "ground_state": {"method": "r²SCAN", "program": "our DFT code", "energy_above_hull_meV_per_atom": 0, "magnetic_order": "none"}, "run_times": {"this_property": ["Our DFT code, r²SCAN single point with Bader charges (16 atoms, 252 k-points): 18 s on 16 vCPUs (AMD EPYC)."]}}